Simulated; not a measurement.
{"formula": "CaMo6Te8", "space_group": "R-3", "property": "orbital make-up of the electronic states", "method": {"name": "r²SCAN+rVV10, with Löwdin's projections of the states", "program": "our DFT code", "known_error": "In our tests on 61 crystals, our DFT code and VASP agreed within 0.05 eV on a centre and 1 point on a share nine times in ten, but another choice of orbitals often changes a share by 10 to 60% of itself, and typically moves a centre by 0.1 eV, or by 0.3 for an early metal's d and 0.7 for a metal's p."}, "notes": ["Our DFT code projects the states on free atoms' orbitals, made orthogonal by Löwdin's method, and our own script averages over energy, so counts and shares are approximate.", "A shell's centre is the mean energy of the middle 80% of its filled states, over all its element's atoms, and its marks are the means around their 10% and 90% points. Its count includes its share of the bonds, so a formally empty shell has one too.", "Energies are from the Fermi level, and states are counted down to −17 eV. A shell may have gaps between its marks, so its centre is a mean and needn't be a level. Weight in a distant band can pull a mark far out, and the centre too.", "Densities of states are of both spins, and are converged to about 5%, except beside narrow peaks and in dips. Those at the Fermi level are averaged over about 0.1 eV, so beside a steep edge they take in its tail.", "The rest of the states lies in shells that aren't named, such as most elements' outer s, or in no orbital, as between the atoms. Most metals' empty p shells aren't projected on, so their neighbours' counts and shares take in part of that weight.", "The empty d shell of Ca is projected on for the shares, and not for the counts.", "The d shell of Ca is wide enough to take in part of the neighbours' states, so its weight at the Fermi level can be too high.", "These states are calculated without spin–orbit coupling, which would split Te 5p."], "structure": {"cell": {"a": 10.106, "c": 12.661}, "sites": [["Ca", "3a", 0, 0, 0], ["Mo", "18f", 0.0121, 0.1591, 0.4119], ["Te", "6c", 0, 0, 0.2379], ["Te", "18f", -0.0025, 0.3626, 0.2503]], "relaxed_in": "r²SCAN+rVV10", "starting_structure": "a guess, made by putting other elements into another crystal's structure, and relaxing or resizing it with learned potentials"}, "values": {"filled_shells": {"Mo 4d": {"electrons_per_atom": 5.3, "centre_eV": -2.44, "lower_mark_eV": -5.5, "upper_mark_eV": -0.8}, "Te 5s": {"electrons_per_atom": 1.8, "centre_eV": -11.57, "lower_mark_eV": -12.3, "upper_mark_eV": -8.3}, "Te 5p": {"electrons_per_atom": 4.4, "centre_eV": -3.18, "lower_mark_eV": -5.2, "upper_mark_eV": -1.1}}, "states_at_the_fermi_level_per_eV_per_atom": 0.46, "mean_states_per_eV_per_atom_in_ranges_from_the_fermi_level": {"−1.5 to 0 eV": 0.74, "−0.3 to 0 eV": 0.32, "0 to 0.3 eV": 0.43, "0 to 1.5 eV": 0.32}, "shares_at_the_fermi_level_percent": {"Mo 4d": 55, "Te 5p": 38, "Ca 3d": 2, "Te 5s": 1, "the rest": 4}, "states_at_the_fermi_level_per_eV_per_atom_of_its_element": {"Ca 3d": 0.11, "Mo 4d": 0.63, "Te 5s": 0.011, "Te 5p": 0.33}}, "ground_state": {"method": "r²SCAN+rVV10", "program": "our DFT code", "energy_above_hull_meV_per_atom": 27, "magnetic_order": "none"}, "notes_on_the_results": {"notes": ["Within 1.5 eV of the Fermi level the density of states, per eV and atom and averaged over about 0.1 eV, is highest (1.29) at −1.40 eV. Unaveraged, it is under 0.002, as in a gap or a very light band, from about +0.31 to +1.11 eV."]}, "run_times": {"this_property": ["Our DFT code, r²SCAN+rVV10 single point with density of states, 2 runs (15 atoms, 5×5×5 k-mesh, 9×9×9 k-mesh for the density of states): 32 to 39 s each on 16 vCPUs (AMD EPYC).", "Of these, the runs added for the analysis of the shells (methods run: r²SCAN+rVV10) used 8.5 vCPU-minutes.", "Of these, the runs added for the analysis of the Fermi level (methods run: r²SCAN+rVV10) used 10 vCPU-minutes.", "A calculation may also rest on runs that weren't added for it."]}}